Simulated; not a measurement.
{"formula": "Ba3Al(BO3)3", "space_group": "R-3", "property": "Bader charges", "method": {"name": "r²SCAN, with Bader's analysis of the density", "program": "our DFT code", "known_error": "In our tests on over 100 crystals, our DFT code's and VASP's mean charges of an element differed by 0.01 e in the median, and by about 0.3 e at most, in perchlorates, where our DFT code's match a calculation with all the electrons."}, "notes": ["A Bader charge is not an oxidation state: in a salt it's usually smaller, and in an alloy it also counts how the atoms share the space.", "Our own script averages the atoms' charges, and gives any maximum of the density on a bond between two like atoms of a non-metal or metalloid to those atoms.", "The remaining notes are on the crystal's structure and ground state.", "The gap in r²SCAN is typically 20 to 30% too narrow, by our tests."], "structure": {"cell": {"a": 12.593, "c": 9.005}, "sites": [["Ba", "18f", 0.0377, 0.4717, 0.3012], ["Al", "3a", 0, 0, 0], ["Al", "3b", 0, 0, 0.5], ["B", "18f", 0.051, 0.173, 0.2333], ["O", "18f", 0.0153, 0.2562, 0.1935], ["O", "18f", 0.0268, 0.8914, 0.1315], ["O", "18f", 0.044, 0.1422, 0.3821]], "relaxed_in": "r²SCAN", "starting_structure": "a guess, made by putting other elements into another crystal's structure, and relaxing or resizing it with learned potentials"}, "values": {"mean_charges_e": {"Ba": 1.61, "Al": 2.6, "B": 2.4, "O": -1.63}, "mean_basin_volumes_Å3": {"Ba": 22.9, "Al": 3.3, "B": 1.5, "O": 14.4}}, "ground_state": {"method": "r²SCAN", "program": "our DFT code", "energy_above_hull_meV_per_atom": 2, "magnetic_order": "none"}, "run_times": {"this_property": ["Our DFT code, r²SCAN single point with Bader charges (32 atoms, 100 k-points): 18 s on 16 vCPUs (AMD EPYC)."]}}